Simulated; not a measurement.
{"reaction": "TaH3(CH3O)2 + SiH4 → TaH4(CH3O) + SiH3OCH3", "what": "Exchange of ligands in the gas: CH3O on Ta changes places with H on the Si of SiH4.", "about": "One reaction of two uncharged molecules in the gas. The first is a precursor for atomic layer or chemical vapour deposition, a fragment of one or the product of its earlier exchanges, and the other a co-reactant, etchant, by-product or radical that it may meet. Such reactions run where doses overlap, and are only analogues of those on a surface. The reaction was listed by rule, so the same pair may react faster in another way, and its molecules may never have been made. Each is taken as a monomer, though some, such as BH3 and many of Al's, dimerise. Formulas show which atoms are joined, and no multiple bonds.", "method": {"program": "PySCF 2.15.1, in Gaussian basis sets with density fitting. Elements beyond Kr have scalar-relativistic core potentials, and lighter ones no relativity.", "search": "The learned potential OrbMol-v2 searched each molecule's shapes, conformers and spins. It sought the path from random guesses with the bonds half made, and by drawing the free molecules together, and followed each saddle down on both sides. Isomers of one complex are taken to interconvert freely.", "structures": "The lowest few forms of each molecule and the lowest path's saddles were relaxed in ωB97X-D3(BJ), in def2-TZVP with def2-SVP on C and H. So were that path's intermediates, and the reactants' complex and the deepest one where the potential binds them by over 34 kJ/mol, in one whole spin. That functional also gave the harmonic vibrations (by finite differences), the dipoles, the Mayer bond orders and the Hirshfeld charges, whose free atoms are spherical, spin-restricted Hartree–Fock ones.", "energies": "Single points on those structures in def2-TZVPD, with no counterpoise correction. ωB97M-V is the main method, and each molecule has the spin that is lowest in it. Open shells are unrestricted, and so is a singlet saddle, pair's complex or molecule with a partly filled d shell, where ωB97X-D3(BJ) finds that lower. Those states were tested for stability only in that functional, from which the others start. The d⁰ molecules of Cr, Ru and Os were tested too, unless a doubt says otherwise, but are taken as open shells only where all four functionals prefer that by 8 kJ/mol or more, since exact exchange favours it. Other singlet molecules are restricted and untested. r²SCAN has no exact exchange, and usually puts barriers too low. Spin–orbit coupling is left out, but for the levels of free O, OH and halogen atoms, which are from separate first-order PBE0 runs in our DFT code.", "CCSD(T)": "On restricted Hartree–Fock orbitals with a frozen core, in def2-TZVPP, plus MP2's change on going to def2-QZVPP. It isn't extrapolated to a complete basis. Transition metals' outer s and p shells, and the d shells of Ga to Br and In to I, are correlated in these valence bases with no counterpoise correction, which overbinds their saddles and complexes (by up to 26 kJ/mol, or 39%, in a few tests in MP2).", "thermal_terms": "Ideal gases at 1 bar, of rigid rotors with unscaled harmonic vibrations, each in one conformer. The entropy of modes under about 100 cm⁻¹ is damped by Grimme's formula. All the methods share these terms.", "rates": "Transition-state theory from the free reactants over each saddle, with Eckart's tunnelling. That is in series with their meeting, as hard spheres 5 Å across, and with the products' parting, by detailed balance with such a meeting (or for a single product, with its falling apart at kT/h). They're forward rates, in the limit of high pressure, with any complex in a steady state. An error of 10 kJ/mol changes one eightfold at 300 °C. The shared entropies' error can be tenfold too, and isn't in the spread."}, "known_errors": ["Against measurements on small molecules, ωB97M-V missed three of our five marks. Its reaction enthalpies are off by 7 kJ/mol on average (8%) in 27 cases with no transition metal, which passed, and by 20 (24%) in 14 with one, which missed. Its 16 rates of abstraction are off threefold on average, which passed. Its 12 other rates are off twentyfold, and their changes between like cases by 106%, which missed. The worst are its only two of transition metals: Ti(NMe2)4 with NH3 is ten million times too slow, for no known reason, and Fe(CO)4 with H2, which changes spin, 20,000 times too fast. Its 20 activation energies are off by 7 kJ/mol (42%), which missed. In that order CCSD(T), which lacks that Ti case, is off by 6%, 16%, elevenfold, eightfold and 21%. Four more cases have no calculated rate. Nearly all the rates are of silanes and germanes, and none is of Mo, W, Ru, Rh or Ir, nor of an exchange between centres, a silylation, an addition to an oxo or a transfer of O.", "In 47 random cases with a rate, most of them small, a separate search from other random starts gave one over ten times higher in 1 (2%), by 300,000 times, and over ten times lower in 2.", "DFT refines only the potential's lowest saddle for a stage, unless that fails. "], "molecules": {"TaH3(CH3O)2": {"spin": "singlet", "reacting_bonds": ["Ta–O 1.86 Å, order 1.14"], "charges_e": ["Ta +0.59"], "dipole_D": 4.56, "symmetry_number": 2}, "SiH4": {"spin": "singlet", "reacting_bonds": ["Si–H 1.48 Å, order 0.96"], "charges_e": ["Si +0.29"], "dipole_D": 0.0, "symmetry_number": 12}, "TaH4(CH3O)": {"spin": "singlet", "reacting_bonds": ["Ta–H 1.75 Å, order 0.97"], "charges_e": ["Ta +0.60"], "dipole_D": 2.88, "symmetry_number": 1}, "SiH3OCH3": {"spin": "singlet", "reacting_bonds": ["Si–O 1.65 Å, order 1.13"], "charges_e": ["Si +0.38"], "dipole_D": 1.22, "symmetry_number": 1}}, "reaction_enthalpy_at_298_K_kJ_mol": {"ωB97M-V": 124.2, "PW6B95-D3(BJ)": 128.2, "PBE0-D3(BJ)": 126.6, "r²SCAN-D4": 128.2, "CCSD(T)": 133.7, "range": "9.5 kJ/mol, 7% of their mean size", "signs": "agree"}, "of_which_zero_point_kJ_mol": 0.7, "reaction_entropy_at_298_K_J_mol_K": 25.8, "ωB97M-V_reaction_free_energy_at_1_bar_kJ_mol": {"100 °C": 113.8, "200 °C": 110.1, "300 °C": 106.2, "400 °C": 102.1}, "paths": [{"whole_spin": "singlet", "tries": 104, "path": "The lowest found. A lower one may exist.", "stages": [{"saddle_between": "the reactants' complex and the products' complex, by descents on the potential, whose saddle is like this one", "imaginary_mode_cm-1": "300i", "enthalpy_over_the_free_reactants_at_298_K_kJ_mol": {"ωB97M-V": 50.4, "PW6B95-D3(BJ)": 48.3, "PBE0-D3(BJ)": 45.9, "r²SCAN-D4": 48.4, "CCSD(T)": 49.2, "range": "4.5 kJ/mol, 9% of their mean size", "signs": "agree"}, "of_which_zero_point_kJ_mol": 11.7, "entropy_at_298_K_J_mol_K": -159.5, "parting": ["Ta–O 2.05 Å, order 0.60", "Si–H 1.65 Å, order 0.55"], "forming": ["Ta–H 1.93 Å, order 0.36", "Si–O 1.85 Å, order 0.58"], "other_bonds_between_the_two": ["Ta–Si 3.04 Å, order 0.18"], "charge_on_the_first_reactants_atoms_e": 0.09, "structure_Å": "Ta 0.00 0.00 0.00; C -0.59 2.66 1.71; H 0.14 3.47 1.83; H -1.61 3.09 1.67; H -0.51 1.94 2.53; O -0.34 1.96 0.49; C 2.65 -1.46 -1.15; H 2.96 -0.85 -2.02; H 2.50 -2.50 -1.47; H 3.43 -1.42 -0.38; O 1.44 -0.96 -0.63; H -1.04 -1.21 0.70; H 0.23 -0.11 1.77; H -1.41 -0.44 -0.97; Si -0.21 2.80 -1.16; H 0.65 3.00 -2.38; H 0.20 4.04 -0.41; H -0.03 1.20 -1.52; H -1.63 2.93 -1.57"}], "lowest_complexes_found": [{"what": "the products' complex", "enthalpy_over_the_free_reactants_at_298_K_kJ_mol": {"ωB97M-V": 40.0, "PW6B95-D3(BJ)": 39.7, "PBE0-D3(BJ)": 37.1, "r²SCAN-D4": 42.9, "range": "5.8 kJ/mol, 15% of their mean size", "signs": "agree"}, "entropy_at_298_K_J_mol_K": -141.0, "parting": ["Ta–O 2.18 Å, order 0.38", "Si–H 1.97 Å, order 0.26"], "forming": ["Ta–H 1.83 Å, order 0.69", "Si–O 1.71 Å, order 0.83"], "other_bonds_between_the_two": ["Ta–Si 3.14 Å, order 0.17"], "charge_on_the_first_reactants_atoms_e": 0.03}]}], "rates": {"°C": [100, 200, 300, 400], "log10_rate_constant_cm3_per_molecule_and_s": {"ωB97M-V": [-25.4, -21.6, -19.3, -18.1], "PW6B95-D3(BJ)": [-26.0, -22.0, -19.5, -18.1], "PBE0-D3(BJ)": [-25.8, -21.9, -19.4, -17.9], "r²SCAN-D4": [-26.0, -22.0, -19.5, -18.1], "CCSD(T)": [-26.8, -22.6, -20.0, -18.3], "range": [1.4, 1.0, 0.7, 0.4]}, "ωB97M-V_log10_chance_per_collision": [-16.0, -12.3, -10.0, -8.9], "ωB97M-V_limited_at_300_°C_by": "the products' parting, so this is only a ceiling, and the need to line up can make the real rate far lower", "ωB97M-V_tunnelling_factor_at_the_highest_saddle": [1.0, 1.0, 1.0, 1.0]}, "run_times": ["search over shapes, conformers and spins, with the learned potential OrbMol-v2, 4 runs (5 to 14 atoms): 13 to 36 s each on 4 vCPUs (AMD EPYC, Intel Xeon).", "ωB97X-D3(BJ) relaxations and vibrations, and single points in four functionals, in PySCF, 3 runs (10 to 14 atoms): 307 to 468 s each on 8 vCPUs (AMD EPYC).", "search for forms with the ligands in other places, with the learned potential OrbMol-v2, 2 runs (10 to 14 atoms): 38 to 40 s each on 4 vCPUs (AMD EPYC).", "ωB97X-D3(BJ) relaxations and vibrations, and single points in four functionals, in PySCF, 3 runs (5 to 10 atoms): 24 to 404 s each on 4 vCPUs (AMD EPYC, Intel Xeon).", "search for a reaction's path, with the learned potential OrbMol-v2 (19 atoms): 573 s on 16 vCPUs (Intel Xeon).", "ωB97X-D3(BJ) saddle search and vibrations, and single points in four functionals, in PySCF (19 atoms): 1,259 s on 8 vCPUs (AMD EPYC).", "ωB97X-D3(BJ) relaxation of a complex, its vibrations, and single points in four functionals, in PySCF (19 atoms): 1,103 s on 8 vCPUs (AMD EPYC).", "CCSD(T) in a triple-zeta basis, and MP2 in that and a quadruple-zeta one, in PySCF (19 atoms): 1,838 s on 32 vCPUs (AMD EPYC).", "CCSD(T) in a triple-zeta basis, and MP2 in that and a quadruple-zeta one, in PySCF (14 atoms): 918 s on 16 vCPUs (AMD EPYC).", "CCSD(T) in a triple-zeta basis, and MP2 in that and a quadruple-zeta one, in PySCF, 2 runs (5 to 9 atoms): 38 to 110 s each on 4 vCPUs (AMD EPYC, Intel Xeon).", "CCSD(T) in a triple-zeta basis, and MP2 in that and a quadruple-zeta one, in PySCF (10 atoms): 529 s on 8 vCPUs (AMD EPYC)."]}